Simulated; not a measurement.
{"series": "Adsorption of the hydrides of Ge, As, Se and Br on hydroxylated monoclinic ZrO₂(-111), with 4.5 bridging OH per nm²", "what_changes": "the element", "about": "These values are gathered from the members' own records, and the series may have further members that aren't given here. A pair of members is compared in the methods that have both. The methods disagree on it if two put it in opposite orders, each by more than any stated margin, and it's otherwise too close to tell if one is within that margin. Signs are counted likewise. A percentage is null where the mean size is within the margin. Agreement between methods doesn't show that they're right.", "quantities": [{"quantity": "adsorption energy, in eV", "methods_and_checks": ["Plane-wave PAW DFT, with one adsorbate in a periodic slab's cell. A learned potential proposed the poses, r²SCAN+rVV10 relaxed the best, and the other functionals took its lowest structure, which they relaxed again on metals and left as it was elsewhere, so another form may be lower in them. Each value is for the lowest structure found in which the adsorbate stays whole, counted from the clean slab and the free adsorbate, and is negative for binding. A member that reacted in every start, or in effect in its lowest structure, is missing. Reactions weren't searched for and no barrier was calculated, so a member with no remark on a lower product may be only metastable too. Members can also differ in their cell, as each one's coverage shows, and unlike surfaces in their slab's thickness and in how fully they're ended."], "members": [{"member": "GeH4", "note": "0.8 per nm²; H partly bonded to the surface's Zr at 2.48 Å; its class is unchecked against measurements", "r²SCAN+rVV10": -0.41, "rev-vdW-DF2": -0.33, "RPBE-D3": -0.38, "HSE06-D3": -0.51, "ωB97M-V": -0.45}, {"member": "AsH3", "note": "0.8 per nm²; As bonded to the surface's Zr at 3.09 Å; its class is unchecked against measurements", "r²SCAN+rVV10": -0.53, "rev-vdW-DF2": -0.44, "RPBE-D3": -0.47, "HSE06-D3": -0.68, "ωB97M-V": -0.57}, {"member": "H2Se", "note": "0.8 per nm²; Se bonded to the surface's Zr at 3.06 Å; the search also met a lower product of a reaction, at -1.31 eV in r²SCAN+rVV10; its class is unchecked against measurements", "r²SCAN+rVV10": -0.68, "rev-vdW-DF2": -0.59, "RPBE-D3": -0.58, "HSE06-D3": -0.79, "ωB97M-V": -0.67}, {"member": "HBr", "note": "0.8 per nm²; Br bonded to the surface's Zr at 3.11 Å; the search also met a lower product of a reaction, at -1.92 eV in r²SCAN+rVV10; its class is unchecked against measurements", "r²SCAN+rVV10": -0.44, "rev-vdW-DF2": -0.36, "RPBE-D3": -0.31, "HSE06-D3": -0.49, "ωB97M-V": -0.46}], "agreement": {"margin": 0.05, "all methods": {"on_each_member's_sign": {"agree": 4, "disagree": 0}, "on_each_pair's_order": {"agree": 5, "disagree": 0, "too_close_to_tell": 1}}, "rev-vdW-DF2 against r²SCAN+rVV10": {"on_each_member's_sign": {"agree": 4, "disagree": 0}, "on_each_pair's_order": {"agree": 5, "disagree": 0, "too_close_to_tell": 1}, "mean_difference": 0.085, "mean_absolute_difference_as_percent_of_the_mean_size": 16.5, "mean_absolute_difference_in_changes_between_members_as_percent_of_their_mean_size": 4.4}, "RPBE-D3 against r²SCAN+rVV10": {"on_each_member's_sign": {"agree": 4, "disagree": 0}, "on_each_pair's_order": {"agree": 5, "disagree": 0, "too_close_to_tell": 1}, "mean_difference": 0.08, "mean_absolute_difference_as_percent_of_the_mean_size": 15.5, "mean_absolute_difference_in_changes_between_members_as_percent_of_their_mean_size": 37.8}, "HSE06-D3 against r²SCAN+rVV10": {"on_each_member's_sign": {"agree": 4, "disagree": 0}, "on_each_pair's_order": {"agree": 5, "disagree": 0, "too_close_to_tell": 1}, "mean_difference": -0.103, "mean_absolute_difference_as_percent_of_the_mean_size": 19.9, "mean_absolute_difference_in_changes_between_members_as_percent_of_their_mean_size": 34.4}, "ωB97M-V against r²SCAN+rVV10": {"on_each_member's_sign": {"agree": 4, "disagree": 0}, "on_each_pair's_order": {"agree": 5, "disagree": 0, "too_close_to_tell": 1}, "mean_difference": -0.0225, "mean_absolute_difference_as_percent_of_the_mean_size": 5.3, "mean_absolute_difference_in_changes_between_members_as_percent_of_their_mean_size": 18.9}}}]}